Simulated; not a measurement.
{"step": "Al• + HF → Al–F + H", "site": "a dangling bond on Al, backed by three N", "place": "0.7 Å into the Al₀.₂₅Ga₀.₇₅N from interface 1, the metal face, (0001), of Al₀.₂₅Ga₀.₇₅N under Si₃N₄", "stack": "Si₃N₄ on the polar faces of Al₀.₂₅Ga₀.₇₅N", "series": ["a molecule that passivates one dangling bond and frees an H atom (at H159, a dangling bond on Al, backed by three N) in a stack of Si₃N₄ on the polar faces of Al₀.₂₅Ga₀.₇₅N, by the molecule", "the step X• + HF → X–F + H (X is the site's own atom), at the dangling bonds in a stack of Si₃N₄ on the polar faces of Al₀.₂₅Ga₀.₇₅N", "X• + HF → X–F + H (X is the site's own atom), at the dangling bond that H159 leaves in a stack of Si₃N₄ on the polar faces of Al₀.₂₅Ga₀.₇₅N, and in stacks of the same bonding, by the channel's share of Al"], "model": "The clean cell has 292 atoms and is 11.5 × 11.5 Å in the plane. It repeats 12 Å of Al₀.₂₅Ga₀.₇₅N and 11 Å of amorphous Si₃N₄, with no vacuum. In the plane the Al₀.₂₅Ga₀.₇₅N has r²SCAN's lattice constant of GaN (a = 3.184 Å). About a quarter of each plane's cations are Al, at random, but its band edges are an ordered alloy's. The film is one small network of about 3.0 g/cm³, which stands in for the glass. 10% of its atoms are H, which its band edges and permittivity leave out. Interface 1 has ten Ga–N and three Al–N bonds to the film. Interface 2 has seven N–Si bonds to the film, with three threefold N atoms left unbonded to it. Both faces' bonding was chosen by counting electrons, to fill every bond and to offset the crystal's polarisation. In r²SCAN the highest filled level, which lies mostly on N in the film, is 0.5 eV over the channel's valence edge. The cell has one twofold N atom, five fourfold N atoms and one fivefold Si atom. The cell has the bonds of a model of Si₃N₄ on the polar faces of GaN. That is one of 48 networks that were annealed by switching bonds under a model of springs, with 21 H atoms on chosen sorts of site. The learned potential PET-MAD relaxed the lowest, and r²SCAN chose among eight for a low energy, a clean gap, a small field in the channel and a usual density. The cell was aged until 47 anneals and pushes with PET-MAD proposed nothing that r²SCAN put 0.01 eV lower. r²SCAN then relaxed its atoms and its period. A real interface has many local structures, and this is only one.", "method": "Plane-wave PAW DFT, with waves that fade out about a cutoff of 510 eV and end at 561, the one k-point (¼, ¼, ¼) and 0.01 eV of Gaussian smearing. A model of springs sketched routes for this step, with its possible partners and the sides from which they meet. PET-MAD and another learned potential followed those, and proposed 3 routes. The meta-GGA r²SCAN took a single point at each one's top, and relaxed the ends of each, with all atoms free in a fixed lattice.", "no_result": "No barrier could be calculated, as no route that was tried had both two stable ends and a converged band.", "each_route_in_r²SCAN": ["Its start relaxed to the end's bonds, or most of the way.", "Its start relaxed to the end's bonds, or most of the way.", "Its start relaxed to the end's bonds, or most of the way and its end relaxed to quite another structure."], "what_one_route's_ends_relaxed_to_in_r²SCAN": {"start": [{"atom": "F293", "bonds_angstrom": {"Al136": 2.047}}, {"atom": "H294", "bonds_angstrom": {"N291": 1.018}}, {"atom": "Al136", "bonds_angstrom": {"N129": 1.862, "N121": 1.869, "N122": 1.873, "F293": 2.047}, "bond_angles_degrees": [92.5, 95.6, 113.2, 114.6, 116.0, 120.0]}], "end": [{"atom": "F293", "bonds_angstrom": {"Al136": 1.697}}, {"atom": "H294", "bonds_angstrom": {"H160": 0.947, "Ga137": 1.707}, "bond_angles_degrees": [127.9]}, {"atom": "Al136", "bonds_angstrom": {"F293": 1.697, "N129": 1.882, "N121": 1.893, "N122": 1.905}, "bond_angles_degrees": [98.4, 101.7, 112.1, 112.9, 115.1, 115.6]}]}, "run_times": ["r²SCAN relaxation (292 atoms): 58 s on 16 vCPUs (AMD EPYC).", "r²SCAN single point with a search for lower states in the DFT code (292 atoms): 137 s on 16 vCPUs (AMD EPYC).", "sketches of the reaction's routes from a model of springs: 4 s on 2 vCPUs (AMD EPYC).", "searches for saddles and their ends with a learned potential, and not DFT (293 atoms): 90 s on one shared H100.", "r²SCAN single point, 3 runs (293 atoms): 95 to 169 s each on 16 vCPUs (AMD EPYC, Intel Xeon).", "r²SCAN relaxation of a reaction's end in the DFT code, 9 runs (293 atoms): 253 to 650 s each on 16 vCPUs (AMD EPYC, Intel Xeon).", "search of the reaction's routes with the learned potential PET-MAD (293 atoms): 1,145 s on 16 vCPUs (Intel Xeon)."]}